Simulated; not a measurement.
{"material": "amorphous Al₅₅Si₄₅ oxynitride with 36% N", "family": "silicate, aluminate and oxynitride glasses", "design": {"Al": 55, "Mg": 0, "Sr": 0, "La": 0, "Y": 0, "Sc": 0, "Ta": 0, "Ti": 0, "nitrogen": 36}, "nominal_atomic_percent": {"Al": 22.34, "Si": 18.28, "O": 38.0, "N": 21.38}, "method": "One small cell of this glass, which a learned potential quenched from the melt. r²SCAN in the DFT code relaxed the atoms without spin, in a cell whose volume the potential had set, and HSE06 was run on the result. A gap lies between a cell's highest filled and lowest empty levels at Γ, so tail and defect states count. The formation energy is from the elements' crystals and O₂ and N₂ molecules, with no correction. The quench is many orders of magnitude faster than any real melt's, and the glass has no hydrogen or pores, so a deposited film may be denser or lighter. This composition may crystallise, unmix or lose nitrogen when it is really melted.", "check_against_measurements": "None of these values has been checked against measurements.", "atoms_in_the_cell": {"Al": 17, "N": 17, "O": 30, "Si": 15}, "shows_crystalline_order": false, "formation_energy_ev_per_atom": -2.235, "r2scan_gap_ev": 3.222, "hse06_gap_ev": 4.14, "relaxation": {"converged": true, "steps": 8, "energy_change_ev": -0.097, "largest_force_left_ev_per_angstrom": 0.02}, "structure_from_the_learned_potential": {"cubic_cell_side_angstrom": 9.814, "positions_angstrom": {"Al": [[3.766, 3.558, 4.761], [6.176, 4.374, 5.963], [0.382, 1.282, 7.5], [5.109, 5.446, 3.57], [0.624, 1.105, 1.991], [2.743, 3.299, 1.817], [2.956, 1.415, 8.151], [2.055, 9.487, 5.677], [6.248, 0.266, 1.818], [0.998, 3.532, 9.399], [6.841, 4.749, 0.773], [7.907, 5.791, 4.85], [6.472, 6.592, 7.825], [8.489, 1.176, 0.072], [4.219, 4.194, 9.057], [5.455, 1.874, 9.102], [2.028, 5.117, 3.42]], "N": [[0.136, 7.563, 8.651], [2.571, 7.448, 8.388], [5.433, 9.561, 5.021], [3.677, 4.277, 3.036], [4.545, 9.591, 2.221], [5.333, 8.082, 7.645], [8.547, 1.299, 8.098], [2.381, 1.544, 1.913], [7.202, 5.878, 6.432], [9.766, 2.373, 0.704], [4.805, 7.262, 3.384], [9.692, 5.671, 4.681], [3.357, 0.244, 6.822], [9.556, 2.107, 3.313], [6.972, 8.377, 1.822], [7.678, 1.423, 5.437], [1.092, 7.89, 5.902]], "O": [[4.569, 4.939, 5.463], [8.12, 4.212, 1.805], [0.024, 4.939, 9.41], [9.218, 9.688, 1.329], [5.669, 3.572, 0.115], [6.725, 3.248, 7.223], [1.081, 4.161, 2.263], [3.953, 0.838, 9.641], [7.48, 6.063, 9.327], [1.342, 0.181, 8.528], [6.731, 1.12, 0.341], [1.128, 5.379, 7.066], [4.616, 7.579, 0.443], [9.497, 3.268, 5.885], [9.229, 6.951, 1.284], [2.109, 8.927, 0.879], [6.64, 1.383, 3.046], [4.165, 2.751, 8.085], [2.005, 4.054, 4.987], [5.882, 5.769, 1.801], [0.613, 0.919, 5.734], [9.28, 8.151, 3.563], [5.11, 2.443, 5.005], [2.706, 3.994, 0.166], [2.801, 9.238, 4.147], [1.503, 2.557, 8.005], [6.715, 4.732, 4.153], [4.812, 5.743, 8.461], [5.945, 0.858, 7.539], [1.817, 6.804, 3.421]], "Si": [[6.179, 1.256, 4.564], [4.228, 7.328, 8.692], [3.263, 0.285, 1.271], [9.15, 6.36, 9.576], [4.952, 9.5, 6.72], [0.635, 4.572, 5.747], [1.502, 8.522, 9.228], [9.257, 1.9, 4.932], [5.53, 7.408, 1.824], [1.217, 6.999, 7.345], [9.417, 3.345, 2.108], [8.63, 8.256, 2.036], [4.341, 8.853, 3.793], [0.604, 7.236, 4.391], [7.316, 1.747, 7.074]]}}, "structure_relaxed_by_dft": {"cubic_cell_side_angstrom": 9.814, "positions_angstrom": {"Al": [[3.772, 3.575, 4.766], [6.17, 4.418, 5.988], [0.373, 1.256, 7.514], [5.122, 5.459, 3.561], [0.635, 1.104, 1.988], [2.754, 3.273, 1.832], [2.967, 1.406, 8.155], [2.06, 9.485, 5.682], [6.27, 0.256, 1.83], [1.001, 3.531, 9.395], [6.831, 4.776, 0.805], [7.925, 5.784, 4.875], [6.491, 6.61, 7.838], [8.485, 1.183, 0.072], [4.226, 4.192, 9.069], [5.46, 1.876, 9.106], [2.032, 5.131, 3.396]], "N": [[0.135, 7.537, 8.64], [2.57, 7.458, 8.353], [5.426, 9.566, 5.017], [3.676, 4.287, 3.033], [4.575, 9.509, 2.194], [5.33, 8.077, 7.631], [8.536, 1.317, 8.1], [2.401, 1.506, 1.946], [7.244, 5.88, 6.465], [9.777, 2.371, 0.707], [4.789, 7.264, 3.419], [9.701, 5.676, 4.646], [3.364, 0.247, 6.821], [9.547, 2.098, 3.31], [6.974, 8.367, 1.835], [7.656, 1.458, 5.431], [1.107, 7.882, 5.881]], "O": [[4.564, 4.952, 5.474], [8.13, 4.224, 1.809], [0.021, 4.93, 9.416], [9.218, 9.691, 1.333], [5.673, 3.577, 0.13], [6.706, 3.257, 7.231], [1.081, 4.149, 2.259], [3.956, 0.846, 9.652], [7.485, 6.061, 9.353], [1.334, 0.158, 8.53], [6.729, 1.114, 0.348], [1.118, 5.375, 7.052], [4.595, 7.555, 0.425], [9.489, 3.279, 5.877], [9.253, 6.95, 1.281], [2.122, 8.906, 0.866], [6.608, 1.403, 3.038], [4.171, 2.748, 8.1], [1.999, 4.067, 4.968], [5.866, 5.806, 1.807], [0.59, 0.914, 5.742], [9.292, 8.162, 3.553], [5.087, 2.443, 4.988], [2.706, 3.958, 0.171], [2.802, 9.256, 4.153], [1.503, 2.537, 8.005], [6.715, 4.75, 4.178], [4.803, 5.74, 8.448], [5.949, 0.864, 7.532], [1.831, 6.819, 3.394]], "Si": [[6.156, 1.266, 4.557], [4.224, 7.324, 8.674], [3.282, 0.255, 1.273], [9.15, 6.35, 9.582], [4.964, 9.502, 6.712], [0.629, 4.577, 5.723], [1.502, 8.497, 9.226], [9.24, 1.903, 4.935], [5.472, 7.463, 1.845], [1.222, 6.992, 7.322], [9.417, 3.341, 2.106], [8.626, 8.246, 2.029], [4.333, 8.853, 3.808], [0.618, 7.236, 4.364], [7.309, 1.765, 7.068]]}}, "run_times": ["a learned potential's quench at 7 K/ps in LAMMPS, 4 melts to a run, 4 runs (399 to 401 atoms): 4,814 to 4,957 s each on 4 vCPUs (AMD EPYC).", "a learned potential's quench of 6 small cells in LAMMPS (79 atoms): 323 s on 4 vCPUs (AMD EPYC).", "r²SCAN relaxation, 6 runs (79 to 81 atoms): 31 to 67 s each on 16 vCPUs (AMD EPYC).", "r²SCAN single point, 6 runs (79 to 81 atoms): 5 to 9 s each on 16 vCPUs (AMD EPYC, Intel Xeon).", "HSE06 single point, 6 runs (79 to 81 atoms): 12 to 20 s each on 16 vCPUs (AMD EPYC)."]}